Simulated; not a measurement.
{"property": "how strain changes a point defect's energies", "host": "α-Al2O3", "formula": "Al2O3", "defect": "Y on a site of Al", "symbol": "Y_Al", "method": "Plane-wave PAW DFT, in a supercell of 190 sites with one k-point away from Γ, Gaussian smearing of 0.01 eV and no symmetry, at 0 K and without vibrations, dispersion or spin–orbit coupling. Each charge starts from its own lowest site, structure and spin, which a search of many sites, rebonded shapes and random moves had found in r²SCAN and HSE06, without strain and with an older build. HSE06 relaxed the atoms to 0.005 eV/Å without strain, and to 0.01 at each strain of the series. DD-r²SCAN, r²SCAN and HSEsol each moved the atoms again, without strain. Each method has its own lattice and elastic constants, and its cutoff's middle is 510 eV in HSE06, 570 eV in DD-r²SCAN, 570 eV in r²SCAN and 570 eV in HSEsol. DD-r²SCAN is a dielectric-dependent global hybrid on r²SCAN, whose 32.2% of exact exchange is the inverse of r²SCAN's optical permittivity. G₀W₀ gives only the slope of the host's gap, on r²SCAN's orbitals and lattice and among 4×4×4 k-points. Each relaxed cell was searched for lower electronic states, with an open shell's net spin held. A strained one starts from the unstrained structure and magnetic order, so another form may come lower under strain. Dipoles come from the stress less the perfect supercell's, averaged over the defect's own symmetry. Charged formation energies have Kumagai and Oba's correction, with r²SCAN's static permittivity and its slope in the strain. Their dipoles take the band edge's own slope, in place of the program's estimated offset.", "known_error": "Against measurements, and as a share of their mean size, HSE06 missed the volumes of 12 dopants in Si, Ge, GaAs and diamond by 20% on average, the pressure shifts of 16 levels in Si, Ge, GaAs and InP by 19%, and the traceless dipoles of 6 defects in Si and diamond by 26%, with every clear sign right. Most of those levels' shifts are largely the band's own. No other host was checked, and so no oxide or nitride.", "definitions": "Strain and stress are positive in tension. The conventional cell's a lies along x and its b in the plane of x and y, and tensors are listed as xx, yy, zz, yz, xz and xy. The elastic dipole is minus the formation energy's slope in the strain, with the atoms' chemical potentials fixed. The relaxation volume is that energy's slope in the pressure, where 1 Å³ is 6.24 meV/GPa. It's the crystal's change of volume at a fixed number of sites. An atom's listed neighbours are only its nearest, and may leave out bonds that are over about a tenth longer. A charged defect's values depend on where its electrons go, and have the Fermi level tied to the valence band's top unless they name the conduction band. Where a strain splits either edge, dipoles and slopes take its mean, while the series takes the highest valence state and the lowest conduction one. Under biaxial strain the crystal is a film on the named plane with a free face, and under uniaxial stress a bar along the named direction with free sides, both by linear elasticity. Slopes are for the printed orientation under each equivalent plane or direction. The series takes at each sign the one that lowers the energy most, as if the defect could turn. Each charge is oriented and turned by itself, so the difference of two charges' printed slopes needn't be a level's. The values hold only for the printed form and its copies under the host's symmetry. Any form on an unlike site or along an unlike bond wasn't strained, though it can lie close in energy and have slopes of the other sign.", "notes": ["All the methods share a supercell and k-point that needn't have the host's symmetry. Where an unpaired electron has nearly equal orbitals to choose from, that can pick one or turn the dipole.", "r²SCAN has no value for the charge +1, since its spin was shared out differently."], "host_crystal": {"space_group": "R-3c", "a_b_c_Å": {"HSE06": [4.753, 4.753, 12.98], "DD-r²SCAN": [4.719, 4.719, 12.89], "r²SCAN": [4.759, 4.759, 12.996], "HSEsol": [4.73, 4.73, 12.906]}, "volume_per_atom_Å3": {"HSE06": 8.46, "DD-r²SCAN": 8.29, "r²SCAN": 8.5, "HSEsol": 8.34}, "bulk_modulus_GPa": {"HSE06": 258, "DD-r²SCAN": 277, "r²SCAN": 255, "HSEsol": 266}, "elastic_constants_in_HSE06_GPa": {"C11": 500, "C12": 166, "C13": 121, "C14": 21, "C24": -21, "C33": 503, "C44": 150, "C56": 21, "C66": 167}, "band_gap_eV": {"HSE06": 8.17, "DD-r²SCAN": 10.51, "r²SCAN": 7.15, "HSEsol": 8.29}, "gap_under_pressure_meV_per_GPa": {"HSE06": 51.3, "DD-r²SCAN": 50.2, "r²SCAN": 49.6, "HSEsol": 49.6, "G₀W₀": 56.8}, "dipole_to_add_per_unit_charge_for_the_conduction_band_in_HSE06_eV": [17.6, 17.6, 5.3, 0.0, 0.0, 0.0]}, "states": [{"charge": 1, "net_spin_μB": 1, "structure_in_HSE06": {"point_group_within_0.04_Å": "1", "in_words": "One Y has 6 O at 2.06 to 2.31 Å and 4 Al at 2.91 to 2.98 Å, and lies 0.34 Å from a site of Al, which in the perfect crystal has 6 neighbours at a mean 1.91 Å. The host's other largest moves are O by 0.49 Å and O by 0.30 Å. The largest moments, in μB, are 0.60 on O and 0.19 on O.", "nearest_atoms_Å": ["Y 0.00 0.00 0.00", "O -1.99 0.04 -0.54", "O 0.83 -1.80 -0.55", "O 1.20 1.67 -0.57", "O 1.49 -0.02 1.71", "O -0.82 1.24 1.70", "O -0.76 -1.38 1.69", "Al 2.41 1.35 0.92", "Al -2.48 1.32 0.84", "Al -0.04 -0.07 2.94", "Al -0.03 -2.86 0.83", "O 3.19 2.68 -0.34"]}, "Bader_charges_and_volumes_in_HSE06": "Y +2.22 e and 10.9 Å³; the perfect host's Al +2.59 e and 3.1 Å³; the perfect host's O -1.72 e and 12.0 Å³", "elastic_dipole_eV": {"HSE06": [21.0, 24.2, 23.5, 1.8, -0.7, -1.2], "DD-r²SCAN": [23.3, 26.8, 24.4, 2.3, -0.9, -0.8], "HSEsol": [20.4, 23.7, 23.1, 1.7, -0.7, -1.5]}, "relaxation_volume_Å3": {"HSE06": 14.3, "DD-r²SCAN": 14.4, "HSEsol": 13.5}, "relaxation_volume_with_the_Fermi_level_at_the_conduction_band_Å3": {"HSE06": 22.5, "DD-r²SCAN": 22.4, "HSEsol": 21.5}, "slopes_of_the_formation_energy": {"meV_per_%_of_biaxial_strain": {"(0 0 1)": {"HSE06": -339, "DD-r²SCAN": -383, "HSEsol": -326}}, "meV_per_%_of_strain_under_uniaxial_stress": {"[1 0 0]": {"HSE06": -95, "DD-r²SCAN": -108, "HSEsol": -90}, "[0 1 0]": {"HSE06": -143, "DD-r²SCAN": -156, "HSEsol": -143}, "[1 1 0]": {"HSE06": -119, "DD-r²SCAN": -142, "HSEsol": -111}}}}, {"charge": 0, "net_spin_μB": 0, "structure_in_HSE06": {"point_group_within_0.1_Å": "3", "in_words": "One Y has 3 O at 2.06 Å, 3 O at 2.28 Å and 4 Al at 2.92 to 2.93 Å, and lies 0.31 Å from a site of Al, which in the perfect crystal has 6 neighbours at a mean 1.91 Å. The host's other largest moves are O by 0.33 Å, O by 0.33 Å and O by 0.33 Å.", "nearest_atoms_Å": ["Y 0.00 0.00 0.00", "O -1.98 0.11 -0.57", "O 0.89 -1.77 -0.57", "O 1.08 1.66 -0.57", "O -0.72 -1.34 1.69", "O 1.52 0.05 1.69", "O -0.80 1.30 1.69", "Al 0.00 0.00 2.92", "Al 0.02 -2.81 0.82", "Al 2.43 1.42 0.82", "Al -2.44 1.39 0.82"]}, "Bader_charges_and_volumes_in_HSE06": "Y +2.21 e and 10.7 Å³", "elastic_dipole_eV": {"HSE06": [24.8, 24.8, 14.3, 0.0, 0.0, 0.0], "DD-r²SCAN": [26.7, 26.7, 14.6, 0.0, 0.0, 0.0], "r²SCAN": [25.0, 25.0, 13.7, 0.0, 0.0, 0.0], "HSEsol": [24.9, 24.9, 13.7, 0.0, 0.0, 0.0]}, "relaxation_volume_Å3": {"HSE06": 13.1, "DD-r²SCAN": 13.0, "r²SCAN": 13.2, "HSEsol": 12.6}, "slopes_of_the_formation_energy": {"meV_per_%_of_biaxial_strain": {"(0 0 1)": {"HSE06": -427, "DD-r²SCAN": -464, "r²SCAN": -435, "HSEsol": -429}}, "meV_per_%_of_strain_under_uniaxial_stress": {"[1 0 0], [0 1 0], [1 1 0]": {"HSE06": -150, "DD-r²SCAN": -164, "r²SCAN": -153, "HSEsol": -151}}}}], "levels": [{"transition": "(+1/0)", "above_the_valence_band_eV": {"HSE06": 0.41, "DD-r²SCAN": 1.38, "HSEsol": 0.37}, "growth_of_its_distance_from_the_valence_band_meV_per_GPa": {"HSE06": -7, "DD-r²SCAN": -9, "HSEsol": -6}, "growth_of_its_distance_from_the_conduction_band_meV_per_GPa": {"HSE06": 59, "DD-r²SCAN": 59, "HSEsol": 55}}], "agreement_of_the_methods": "Each of the defect's volumes and slopes has 3 to 4 methods. Of the 11 that aren't close to zero, they agree on every sign, and their range is a median 8% of the largest size. They agree on the order of the charges' volumes.", "series_in_HSE06": {"hydrostatic_pressure": {"volume_change_%": [-1.5, 0.0, 1.5], "pressure_GPa": [3.99, 0.0, -3.74], "band_gap_eV": [8.369, 8.17, 7.973], "charge_+1": {"change_in_formation_energy_meV": [345, 0, -340], "the_same_at_the_conduction_band_meV": [544, 0, -538], "mean_distance_from_Y_to_its_6_nearest_O_Å": [2.175, 2.182, 2.189]}, "charge_0": {"change_in_formation_energy_meV": [319, 0, -312], "mean_distance_from_Y_to_its_6_nearest_O_Å": [2.162, 2.169, 2.175]}, "(+1/0)_above_the_valence_band_eV": [0.386, 0.413, 0.441]}, "biaxial_strain_on_(0 0 1)": {"strain_%": [-2.0, -1.0, 0.0, 1.0, 2.0], "stress_GPa": [-13.01, -6.29, 0.0, 5.88, 11.37], "volume_change_per_unit_strain": 1.52, "band_gap_eV": [8.594, 8.408, 8.17, 7.843, 7.519], "rise_of_the_valence_top_beyond_its_mean_slope_meV": [222, 88, 0, -2, -6], "charge_+1": {"change_in_formation_energy_meV": [896, 425, 0, -356, -723], "the_same_at_the_conduction_band_meV": [1320, 663, 0, -683, -1374], "mean_distance_from_Y_to_its_6_nearest_O_Å": [2.156, 2.169, 2.182, 2.194, 2.206]}, "charge_0": {"change_in_formation_energy_meV": [878, 433, 0, -421, -829], "mean_distance_from_Y_to_its_6_nearest_O_Å": [2.143, 2.156, 2.169, 2.182, 2.196]}, "(+1/0)_above_the_valence_band_eV": [0.395, 0.421, 0.413, 0.348, 0.307]}, "uniaxial_stress_along_[1 0 0]_unless_another_is_named": {"strain_%": [-1.0, 0.0, 1.0], "stress_GPa": [-4.3, 0.0, 4.23], "volume_change_per_unit_strain": 0.53, "band_gap_eV": [8.242, 8.17, 8.053], "rise_of_the_valence_top_beyond_its_mean_slope_meV": [40, 0, 0], "charge_+1": {"direction": ["[1 0 0]", null, "[0 1 0]"], "change_in_formation_energy_meV": [133, 0, -142], "the_same_at_the_conduction_band_meV": [205, 0, -259], "mean_distance_from_Y_to_its_6_nearest_O_Å": [2.179, 2.182, 2.186]}, "charge_0": {"change_in_formation_energy_meV": [149, 0, -150], "mean_distance_from_Y_to_its_6_nearest_O_Å": [2.164, 2.169, 2.173]}, "(+1/0)_above_the_valence_band_eV": [0.429, 0.413, 0.405]}}, "run_times": ["HSE06 relaxation and search for lower states of the perfect supercell, in the DFT code (190 atoms): 35 s on one H200.", "HSE06 relaxation and search for lower states, in the DFT code, 2 runs (190 atoms): 1,818 to 2,248 s each on 8 vCPUs (Intel Xeon).", "HSE06 relaxations and searches for lower states under strain of the perfect supercell, in the DFT code (190 atoms): 43 s on one H100.", "HSE06 relaxations and searches for lower states under strain of the perfect supercell, in the DFT code, 3 runs (190 atoms): 38 to 74 s each on one H200.", "HSE06 relaxations and searches for lower states under strain, in the DFT code, 2 runs (190 atoms): 145 to 204 s each on one H100.", "DD-r²SCAN relaxation and search for lower states of the perfect supercell, in the DFT code (190 atoms): 36 s on one H200.", "DD-r²SCAN relaxation and search for lower states, in the DFT code, 2 runs (190 atoms): 36 to 48 s each on one H100.", "r²SCAN relaxation and search for lower states of the perfect supercell, in the DFT code (190 atoms): 118 s on 8 vCPUs (AMD EPYC).", "r²SCAN relaxation and search for lower states, in the DFT code, 2 runs (190 atoms): 126 to 555 s each on 8 vCPUs (AMD EPYC).", "HSEsol relaxation and search for lower states of the perfect supercell, in the DFT code (190 atoms): 35 s on one H200.", "HSEsol relaxation and search for lower states, in the DFT code, 2 runs (190 atoms): 39 to 45 s each on one H100."]}